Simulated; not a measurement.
{"formula": "Y2Pd4InSi3", "space_group": "P-4m2", "property": "plasma frequency and Fermi velocity", "method": {"name": "r²SCAN", "program": "The DFT code and BoltzTraP2 26.3.1", "known_error": "In our tests on 28 metals, its plasma frequencies missed the measured ones by 13% in the median and were mostly too high, most of all in the magnets Fe and FeSn, at 1.7 and 2.6 times the measured."}, "notes": ["BoltzTraP2 interpolated the bands from 1768 irreducible k-points. The sums over the Fermi surface are at 300 K, without spin–orbit coupling. The plasma frequency is Drude's, unscreened. All electrons are taken to have one mean free path λ, which isn't calculated. Correlations that make electrons heavier are left out."], "values": {"plasma_frequency_eV": 5.07, "rms_fermi_velocity_1e5_m_per_s": 6.19, "resistivity_times_mean_free_path_1e-16_ohm_m2": 12.2, "lowest_plasma_frequency_eV": 4.69, "highest_plasma_frequency_eV": 5.25, "resistivity_times_mean_free_path_along_best_axis_1e-16_ohm_m2": 11.2, "resistivity_times_mean_free_path_along_worst_axis_1e-16_ohm_m2": 15.1}, "structure": {"cell": {"a": 4.147, "c": 10.528}, "sites": [["Y", "2g", 0, 0.5, 0.2393], ["Pd", "1a", 0, 0, 0], ["Pd", "1b", 0.5, 0.5, 0], ["Pd", "2g", 0, 0.5, 0.6519], ["In", "1c", 0.5, 0.5, 0.5], ["Si", "1d", 0, 0, 0.5], ["Si", "2g", 0, 0.5, 0.8746]], "relaxed_in": "r²SCAN", "starting_structure": "a guess, made by putting other elements into a known structure and scaling its cell"}, "ground_state": {"method": "r²SCAN", "program": "dft", "energy_above_hull_meV_per_atom": 67, "magnetic_order": "none"}, "notes_on_the_results": {"notes": ["The plasma frequency is 5.25 eV in the ab plane and 4.69 along c, with a root mean square of 5.07. On their own k-mesh, these sums have 0.47 states per eV and atom at the Fermi level.", "The resistivity times λ is 11.2 × 10⁻¹⁶ Ω m² in the ab plane and 15.1 along c, with a harmonic mean of 12.2."]}, "run_times": {"this_property": ["r²SCAN single point with band energies (10 atoms, 256 k-points, bands at 50 k-points): 21 s on 4 vCPUs (AMD EPYC).", "r²SCAN single point with band energies, 9 runs (10 atoms, 256 k-points): from 13 s (bands at 126 k-points) to 29 s (bands at 884 k-points) on 16 vCPUs (AMD EPYC), summing to 3.4 min.", "BoltzTraP2, band interpolation and Boltzmann transport, 5 runs (10 atoms, 7 bands): from 6 s (50 irreducible k-points) to 26 s (1,768 irreducible k-points) on 4 vCPUs (AMD EPYC), summing to 53 s.", "Together these used 59 vCPU-minutes."]}}